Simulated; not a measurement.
{"subject": "Segregation of Cu to the Σ3 (112)[1-10] symmetric tilt boundary of Mo (bcc)", "series": ["Guests at the Σ3 (112)[1-10] symmetric tilt boundary of Mo (bcc), in which the guest changes", "Cu at the grain boundaries of Mo (bcc), in which the boundary changes", "Cu at the Σ3 (112)[1-10] symmetric tilt boundary of bcc metals, in which the host changes"], "method": "Plane-wave PAW r²SCAN in our DFT code, at a cutoff of 450 eV, with no spin–orbit coupling, zero-point energy or entropy. The periodic cell has 120 sites and one guest for every 0.73 nm² of the boundary, 8.9 Å from its images. Its size is fixed, and its second boundary, whose atoms are held, is 12.9 Å away. The learned potential PET-MAD proposed forms at the boundary from 18 starts. r²SCAN relaxed 3 of those forms, mostly the likeliest to be lowest. The perfect crystal, in a cell of 128 sites, was searched likewise. The starts had the guest both on sites and in holes, and an atom that it replaces goes to the perfect crystal. A guest beside a vacancy wasn't tried, and a large one may lie lower there. Relaxations ran to 0.015 eV/Å, looser than the program's default, on 6 k-points with a Gaussian smearing of 0.25 eV. Each energy is a single point on 30 k-points, at a smearing of 0.15 eV, with a search for lower electronic states, extrapolated to no smearing. In those the program solves a few k-points and interpolates to the rest, which isn't its default, and the search's trials take a coarser mesh. The other cells' meshes are about as dense. The other methods are such single points on r²SCAN's lowest structures, scaled to their own volume of Mo: PBEsol (360 eV, lengths × 0.9932) and RPBE (360 eV, lengths × 1.008). Neighbours are an element's atoms up to 1.25 times as far as its nearest. A segregation energy is a form's energy less that of the guest's lowest form in the perfect crystal, so a negative one means that the boundary binds it. Whether the guest would dissolve or precipitate isn't tested.", "known_errors": "In our tests on 14 cases in metals, twice the area moved the lowest segregation energy by 0.04 eV on average (6% of the mean size, and at most 0.20 eV), and the change in the work of separation by 0.05 eV on average (5% of the mean size, and at most 0.39 eV). Harder searches on other potentials found a form over 0.05 eV lower, in the bulk or at the boundary, in none of 40 random cases, and on the faces in 1 of 40.", "lab_check": "This sort missed its lab check, of segregation energies in metals. Differences between guests' enthalpies in one metal were off by 0.43 eV, or 139% of their measured size. The median of three of our higher-energy boundaries stood for a polycrystal. Ours is the lowest site's energy at 0 K, while a measurement is made hot, and averages over many sites.", "clean_boundary": {"method": "r²SCAN", "crystal": "bcc", "sigma": 3, "disorientation_deg": 60.0, "energy_J_m2": 0.627, "excess_volume_A": 0.07, "work_of_separation_J_m2": 5.64, "roomiest_hole_radius_A": 1.95, "roomiest_hole_radius_in_the_bulk_A": 1.76, "repeat_in_coincidence_cells": 1, "found_by": "A search of 3,682 trials on interatomic potentials, ranked by the learned PET-MAD, varied the grains' slide, the boundary's number of atoms and its repeat, at the crystal's composition. r²SCAN relaxed the lowest candidates, and this is the lowest of those that ended soundly, or the simplest that ties with it."}, "in_the_perfect_crystal": [{"form": "in place of Mo", "r²SCAN": {"site_without_the_guest": {"neighbours": "14 Mo at a mean 2.91 Å", "Voronoi_volume_A3": 15.6}, "guest_to_neighbours_A": {"Mo": [2.74, 2.75, 2.75, 2.75, 2.75, 2.75, 2.75, 2.75, 3.1, 3.1, 3.1, 3.1, 3.1, 3.1]}, "guest_Voronoi_volume_A3": 15.7, "largest_move_of_the_host_A": 0.05, "guest_Bader_charge_e": -0.36}}], "at_the_boundary": [{"form": "in place of Mo, 1.4 Å from the plane", "such_places_per_nm2": 16.45, "r²SCAN": {"site_without_the_guest": {"neighbours": "13 Mo at a mean 2.89 Å", "Voronoi_volume_A3": 15.9}, "guest_to_neighbours_A": {"Mo": [2.67, 2.69, 2.69, 2.7, 2.73, 2.74, 2.81, 2.81, 3.01, 3.09, 3.09, 3.12, 3.12]}, "guest_Voronoi_volume_A3": 15.6, "largest_move_of_the_host_A": 0.09, "guest_Bader_charge_e": -0.41, "segregation_energy_eV": -0.32}}, {"form": "in place of Mo, on the plane (the roomiest site)", "such_places_per_nm2": 8.22, "r²SCAN": {"site_without_the_guest": {"neighbours": "14 Mo at a mean 2.94 Å", "Voronoi_volume_A3": 16.2}, "guest_to_neighbours_A": {"Mo": [2.71, 2.73, 2.73, 2.79, 2.79, 2.79, 2.8, 2.8, 3.06, 3.07, 3.07, 3.07, 3.21, 3.22]}, "guest_Voronoi_volume_A3": 16.0, "largest_move_of_the_host_A": 0.09, "guest_Bader_charge_e": -0.38, "segregation_energy_eV": -0.05}}, {"form": "in place of Mo, 2.6 Å from the plane (the tightest site)", "such_places_per_nm2": 16.45, "r²SCAN": {"site_without_the_guest": {"neighbours": "14 Mo at a mean 2.91 Å", "Voronoi_volume_A3": 15.6}, "guest_to_neighbours_A": {"Mo": [2.72, 2.74, 2.74, 2.74, 2.75, 2.75, 2.76, 2.77, 3.07, 3.07, 3.09, 3.1, 3.1, 3.18]}, "guest_Voronoi_volume_A3": 15.7, "largest_move_of_the_host_A": 0.07, "guest_Bader_charge_e": -0.36, "segregation_energy_eV": 0.06}}], "lowest_form": {"segregation_energy_eV": {"r²SCAN": -0.32, "PBEsol": -0.29, "RPBE": -0.28}, "agreement": "The methods agree on the sign. In r²SCAN, PBEsol and RPBE the boundary binds the guest. They span 0.04 eV, or 12% of the largest.", "second_code": "On the same structures and the relaxations' k-points, VASP's r²SCAN differs from our DFT code's by +0.000 eV, or 0.0% of the value."}, "cohesion": {"method": "The cell is parted at the weakest cut that was found for the clean boundary (others may be as weak) by 13 Å of vacuum, with a dipole correction, and relaxed. The change in the work of separation is the guest's energy on the faces less that in its lowest form at the boundary (Rice and Wang's measure), so a positive one strengthens it and a negative one embrittles it. This is ideal brittle parting, with no plasticity, and it matters only as far as the guest gathers there. r²SCAN relaxed 2 of the potential's forms on the faces.", "lab_check": "This sort passed its lab check, of the sign of a guest's effect on cohesion in metals. Most of those measurements are loose, and the size of the change is unchecked.", "with_the_guest_in_its_lowest_form_on_or_just_under_either_face": {"form": "added, 1.1 Å beyond the outermost plane of a face", "r²SCAN": {"guest_to_neighbours_A": {"Mo": [2.48, 2.66, 2.67, 2.83, 3.08, 3.08]}, "largest_move_of_the_host_A": 0.06, "guest_Bader_charge_e": -0.35, "change_in_work_function_eV": 0.1, "segregation_energy_eV": -1.14}, "change_in_work_of_separation_eV_per_guest": {"r²SCAN": -0.82, "PBEsol": -0.81, "RPBE": -0.91}, "at_this_coverage": {"r²SCAN": {"J_m2": -0.18, "percent_of_the_clean_work": -3.2}}, "agreement": "The methods agree on the sign. In r²SCAN, PBEsol and RPBE it lowers the work of separation of the boundary. They span 0.10 eV, or 11% of the largest."}, "with_the_guest_left_where_that_cut_finds_it": {"form": "in place of Mo, in the outermost plane of a face", "r²SCAN": {"site_without_the_guest": {"neighbours": "8 Mo at a mean 2.80 Å"}, "guest_to_neighbours_A": {"Mo": [2.5, 2.67, 2.67, 2.78, 2.79, 2.96, 2.96, 2.96]}, "largest_move_of_the_host_A": 0.09, "guest_Bader_charge_e": -0.47, "change_in_work_function_eV": 0.07, "segregation_energy_eV": -1.08}, "change_in_work_of_separation_eV_per_guest": {"r²SCAN": -0.76, "PBEsol": -0.78, "RPBE": -0.78}, "at_this_coverage": {"r²SCAN": {"J_m2": -0.17, "percent_of_the_clean_work": -3.0}}, "agreement": "The methods agree on the sign. In r²SCAN, PBEsol and RPBE it lowers the work of this parting, which isn't the easiest. They span 0.02 eV, or 3% of the largest."}}, "structure": {"about": "The lowest form at the boundary, relaxed in r²SCAN, in Å, from the guest outwards. The boundary is normal to z.", "cell": [[8.912, 0.0, 0.0], [4.456, 8.186, 0.0], [0.0, 0.0, 25.87]], "atoms": "Cu 0.00 0.00 0.00; Mo 0.00 -0.07 2.67; Mo 0.00 -0.94 -2.52; Mo -2.24 0.89 -1.21; Mo 2.24 0.89 -1.21; Mo 0.00 2.73 0.05; Mo 0.00 -2.74 0.05; Mo 2.22 -0.99 1.41; Mo -2.22 -0.99 1.41; Mo 0.00 1.77 -2.44; Mo -2.19 -1.83 -1.19; Mo 2.19 -1.83 -1.19; Mo -2.20 1.74 1.36; Mo 2.20 1.75 1.36; Mo 0.00 2.67 2.76; Mo 0.00 -2.81 2.76; Mo -2.23 -0.02 -3.77; Mo 2.24 -0.02 -3.77; Mo -2.23 3.61 -1.21; Mo 2.23 3.61 -1.21; Mo 0.00 -3.66 -2.49; Mo -4.46 -0.02 0.02; Mo 2.23 -3.70 1.41; Mo -2.23 -3.70 1.41; Mo -2.22 0.83 4.00; Mo 2.22 0.84 4.00; Mo 2.22 -1.89 3.99; Mo -2.22 -1.89 3.99; Mo -2.22 2.71 -3.77; Mo 0.00 0.88 -5.07; Mo 2.22 2.71 -3.77; Mo -2.23 -2.75 -3.77; Mo 2.24 -2.75 -3.77; Mo -4.45 -0.93 -2.49; Mo 4.46 2.72 0.05; Mo -4.46 -2.73 0.05; Mo -4.46 -0.08 2.73; Mo 0.00 -0.97 5.28; Mo 0.00 -1.85 -5.06; Mo 4.46 1.81 -2.50; Mo 0.00 1.75 5.27; Mo -2.23 3.56 4.01; Mo 2.23 3.56 4.01; Mo 4.46 2.64 2.74; Mo -4.46 -2.79 2.75; Mo 0.00 3.60 -5.05; Mo -4.45 -3.64 -2.47; Mo 0.00 -3.70 5.29; Mo -2.22 -0.95 -6.35; Mo 4.46 0.88 -5.06; Mo 2.23 -0.95 -6.35; Mo -2.22 -0.06 6.56; Mo 2.23 -0.06 6.56; Mo -2.22 1.78 -6.35; Mo 2.23 1.78 -6.35; Mo -4.45 -0.96 5.28; Mo -4.45 -1.85 -5.06; Mo 4.46 1.75 5.28; Mo -2.22 2.67 6.57; Mo 2.23 2.67 6.57; Mo -2.22 -2.79 6.57; Mo 2.23 -2.79 6.57; Mo 0.01 -0.05 -7.63; Mo 4.46 3.61 -5.06; Mo -2.22 -3.68 -6.35; Mo 2.23 -3.68 -6.35; Mo -4.45 -3.69 5.29; Mo 0.00 0.85 7.86; Mo 0.00 -1.88 7.86; Mo 0.01 2.68 -7.64; Mo 0.01 -2.78 -7.64; Mo 0.00 3.57 7.85; Mo -4.45 -0.05 -7.64; Mo 4.46 0.85 7.86; Mo -4.45 -1.88 7.86; Mo -2.22 0.87 -8.92; Mo 2.23 0.87 -8.92; Mo 4.46 2.68 -7.64; Mo -4.45 -2.78 -7.63; Mo -2.22 -1.86 -8.93; Mo 2.24 -1.86 -8.93; Mo -2.22 -0.97 9.15; Mo 2.23 -0.97 9.15; Mo -2.22 1.76 9.15; Mo 2.23 1.76 9.15; Mo 4.46 3.57 7.86; Mo -2.22 3.60 -8.92; Mo 2.23 3.60 -8.92; Mo -2.22 -3.70 9.15; Mo 2.23 -3.70 9.15; Mo 0.01 -0.96 -10.18; Mo 0.01 1.77 -10.18; Mo 0.01 -0.06 10.43; Mo 0.01 2.66 10.43; Mo 0.01 -2.79 10.43; Mo 0.01 -3.69 -10.18; Mo -4.45 -0.96 -10.18; Mo 4.46 1.77 -10.18; Mo -4.45 -0.06 10.43; Mo 4.46 2.66 10.43; Mo -4.45 -2.79 10.43; Mo -4.45 -3.69 -10.18; Mo -2.22 -0.04 -11.54; Mo 2.24 -0.04 -11.54; Mo -2.22 0.86 11.72; Mo 2.24 0.86 11.72; Mo -2.22 2.69 -11.54; Mo 2.24 2.69 -11.54; Mo -2.22 -1.86 11.72; Mo -2.22 -2.77 -11.54; Mo 2.24 -1.87 11.72; Mo 2.24 -2.77 -11.54; Mo -2.22 3.59 11.72; Mo 2.24 3.59 11.72; Mo 0.01 -0.96 -12.90; Mo 0.01 1.77 -12.90; Mo 0.01 -3.69 -12.90; Mo -4.45 -0.96 -12.90; Mo 4.46 1.77 -12.90; Mo -4.45 -3.69 -12.90"}, "run_times": ["relaxations with the learned potential PET-MAD, which propose the guest's sites, 3 runs (120 to 128 atoms): 79 to 115 s each on 16 vCPUs (AMD EPYC, Intel Xeon).", "r²SCAN relaxation in our DFT code, 9 runs (120 to 129 atoms): 177 to 492 s each on 8 vCPUs (AMD EPYC).", "r²SCAN single point, with a search for lower electronic states, in our DFT code, 2 runs (120 to 128 atoms): 340 to 486 s each on 16 vCPUs (AMD EPYC).", "r²SCAN single point, with a search for lower electronic states, in our DFT code, 4 runs (120 to 128 atoms): 45 to 83 s each on one H100.", "PBEsol stresses of the perfect crystal, for its lattice, in our DFT code (1 atoms): 5 s on 16 vCPUs (AMD EPYC).", "PBEsol single point, with a search for lower electronic states, in our DFT code, 6 runs (120 to 128 atoms): 20 to 32 s each on one H200.", "RPBE stresses of the perfect crystal, for its lattice, in our DFT code (1 atoms): 4 s on 16 vCPUs (AMD EPYC).", "RPBE single point, with a search for lower electronic states, in our DFT code, 3 runs (120 to 128 atoms): 21 to 29 s each on one H100.", "RPBE single point, with a search for lower electronic states, in our DFT code, 4 runs (120 to 128 atoms): 15 to 40 s each on one H200.", "r²SCAN single point, with a search for lower electronic states, in our DFT code, 3 runs (120 atoms): 52 to 69 s each on one H200.", "r²SCAN relaxation in our DFT code, in which at least one calculation stopped for want of memory, 4 runs: 344 to 843 s each on 8 vCPUs (AMD EPYC, Intel Xeon).", "r²SCAN relaxation in our DFT code (120 atoms): 177 s on 16 vCPUs (AMD EPYC).", "r²SCAN relaxation in our DFT code, 2 runs (120 atoms): 14 to 15 s each on one H200.", "r²SCAN relaxation in our DFT code (121 atoms): 18 s on one H100.", "PBEsol single point, with a search for lower electronic states, in our DFT code (120 atoms): 31 s on one H100."]}